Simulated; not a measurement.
{"what": "the In 3d XPS line, atom by atom", "series": ["the In 3d line in this stack, by the atom's bonds and depth, with typical atoms of the commonest and the most unlike bondings", "the core lines of amorphous HfO₂ on amorphous InGa₃Zn₂O₈ and of stacks made from the same glass, by the channel's share of In among In and Ga"], "stack": "amorphous HfO₂ on amorphous In₃GaZn₂O₈", "model": "The clean cell has 260 atoms and is 11.0 × 11.0 Å in the plane. It repeats 14 Å of amorphous In₃GaZn₂O₈ and 12 Å of amorphous HfO₂, with no vacuum. The periodic stack has 14 Å of amorphous In₃GaZn₂O₈ and 12 Å of amorphous HfO₂, with two abrupt interfaces and no hydrogen. Both glasses were melted and quenched together, with walls to keep their cations from mixing, on the learned potential NEP89, and then annealed on the learned potential PET-MAD, while a restraint kept the layers from polarising along the normal. This one was chosen from 8 that r²SCAN relaxed, by their energies, gaps, built-in fields and odd coordinations. It was quenched as InGaZnO₄, and In then replaced half of the Ga, evenly in depth and on the sites with more neighbours. r²SCAN aged it by keeping whichever of 812 local disturbances lowered it, and relaxed its atoms and its period at a fixed area. The glass rearranged on that replacement, with atoms moving by up to 2.3 Å, so a site may have other neighbours than in the InGaZnO₄ stack. The disorder of so small a cell leaves a built-in field of about 0.4 V/nm in the amorphous In₃GaZn₂O₈, in r²SCAN. It is one model of many possible local structures.", "method": "XPS binding energies by ΔSCF in VASP 6.6.1, with plane waves to 420 eV and PAW potentials, in the screened hybrid HSE06, the meta-GGA r²SCAN and the GGA PBEsol, each self-consistent. A binding energy is the total energy with one core electron taken from one atom, less the ground state's, with the atoms held. The valence electrons relax about the hole. The hole is spherical and has no spin, and the other core electrons are frozen, so there are no multiplets, spin–orbit splittings, satellites or widths. The structures were relaxed beforehand in our DFT code's HSE06. The runs have the one k-point (¼, ¼, ¼). The electron leaves the cell, and the hole's periodic images are removed by this study's own solution of Komsa and Pasquarello's model, with the layers' calculated optical permittivities. That leaves a lone hole at its nearest interface, with the thick layer on each side going on for ever, and with any layer of under 8.5 Å between them as it is. No layer has free carriers. The PAW files are Ga_d, Hf_sv_GW, In_d, O and Zn. VASP's warning from BRMIX comes once, as a charged cell's run starts from neutral atoms' densities, and is harmless there. Where mixing didn't settle, a run went on by direct minimisation, and any error from FEXCP is that first try's.", "known_errors": "Against measurements, this study's HSE06 values (r²SCAN's at metals) were off on average by 0.32 eV (28.4%) in 55 shifts of atoms at interfaces or defects (with the right sign in 50 of the 51 of 0.3 eV or more), 0.33 eV (12.1%) in 16 shifts between layers (with the right sign in 16 of the 16 of 0.3 eV or more) and 0.42 eV (42% of a typical shift of 1 eV) in 38 lines counted from another element's or from a metal's Fermi level. Our marks are 25% with nine right signs in ten for each of the first two groups, and 0.5 eV for the third. By those, the first misses. Without GeO₂'s values, whose miss led us to change Ge's PAW file, the first group was 0.29 eV (26.6%) off, and the first misses. 49 more measured values have no calculated one. A measured peak's assignment to a bonding is itself often inferred, and some were measured on another shell, as Ga's and Ge's 3d. Of the shifts in the first two groups, In's 2 were 0.20 eV (41%) off, too small. As a test of the frozen core, HSE06's shifts between gas molecules were set against all-electron ΔSCF in PySCF: In 3d was, in one shift, within 0.01 eV (1%). In r²SCAN, a cell of twice the area moved six shifts in three clean stacks by up to 0.04 eV (4% of a shift of 1 eV), and a 4 × 4 mesh of k-points by up to 0.01. A shift between two layers includes this model's interface dipole. Its error can only be judged from the band offsets, which have the functional's own error too.", "conventions": "A shift is positive where the binding energy is higher, and counts from a layer's mean line in the clean stack: In 3d from that of the amorphous In₃GaZn₂O₈. A mean line is that of the layer's regular inner atoms, with their mean initial state and the mean screening of up to three of them. A shift's initial-state part is that of the core's Kohn–Sham level in the ground state, and its final-state part is the rest, which comes from how the hole is screened. Where both layers have an element, each atom's shift counts from the layer in which it lies. No shift between the two layers is given, since this model's interface dipole is probably far from a real stack's. Each binding energy is calculated as a difference from the same line in a gas. A shift uses no measured value. The valence edge of amorphous In₃GaZn₂O₈ is its bulk's, at the layer's middle in the clean stack, in each functional's own bands, and a crystal's includes spin–orbit coupling. Its distance from this cell's last filled level is our DFT code's, with r²SCAN's for PBEsol. A measurement from the Fermi level is higher by that level's height over the edge. An IAO charge is an atom's charge in our DFT code's intrinsic atomic orbitals, in HSE06, without the hole. Atoms keep their numbers in the clean stack. A depth counts from the plane that divides two layers, which an interface's own atoms can lie on either side of. Interface 1 is amorphous In₃GaZn₂O₈ under amorphous HfO₂. Interface 2 is amorphous In₃GaZn₂O₈ over amorphous HfO₂.", "mean_lines": [{"line": "In 3d", "layer": "amorphous In₃GaZn₂O₈", "inner_atoms": 18, "of_which_a_hole_counts_in_the_mean": 3, "shift_eV": "the zero", "In 3d binding energy from the valence edge of amorphous In₃GaZn₂O₈, less that of gaseous InCl₃ from the vacuum, eV": {"HSE06": -11.03, "r²SCAN": -10.23, "PBEsol": -9.99}, "standard_deviation_of_their_initial_state_shifts_in_PBEsol_eV": 0.2, "slope_of_the_layer's_initial_state_shifts_along_z_in_PBEsol_eV_per_nm": -0.44, "part of the line that is screening by the other layers, in the continuum model, eV": 0.0}], "atoms_with_a_hole": [{"atom": "In4", "place": "6.6 Å into the amorphous In₃GaZn₂O₈ from interface 1", "bonds_angstrom": {"O235": 2.119, "O66": 2.157, "O220": 2.183, "O196": 2.208, "O119": 2.221, "O115": 2.27}, "iao_charge": 1.24, "In 3d shift, eV": {"HSE06": -0.42, "r²SCAN": -0.4, "PBEsol": -0.37}, "parts_of_PBEsol's_shift_eV": {"initial_state": -0.39, "final_state": 0.02}}, {"atom": "In29", "place": "5.2 Å into the amorphous In₃GaZn₂O₈ from interface 1", "bonds_angstrom": {"O185": 2.051, "O197": 2.139, "O251": 2.187, "O211": 2.193, "O121": 2.196}, "iao_charge": 1.22, "In 3d shift, eV": {"HSE06": -0.11, "r²SCAN": -0.1, "PBEsol": -0.09}, "parts_of_PBEsol's_shift_eV": {"initial_state": -0.09, "final_state": 0.0}}, {"atom": "In9", "place": "4.8 Å into the amorphous In₃GaZn₂O₈ from interface 1", "bonds_angstrom": {"O132": 2.079, "O260": 2.117, "O65": 2.207, "O83": 2.239, "O250": 2.315, "O218": 2.47, "O121": 2.485}, "iao_charge": 1.18, "In 3d shift, eV": {"HSE06": -0.39, "r²SCAN": -0.36, "PBEsol": -0.35}, "parts_of_PBEsol's_shift_eV": {"initial_state": -0.35, "final_state": 0.0}}, {"atom": "In28", "place": "2.4 Å into the amorphous In₃GaZn₂O₈ from interface 1", "bonds_angstrom": {"O63": 2.097, "O80": 2.147, "O104": 2.151, "O78": 2.209, "O132": 2.263, "O90": 2.3}, "iao_charge": 1.16, "In 3d shift, eV": {"HSE06": -0.18, "r²SCAN": -0.15, "PBEsol": -0.13}, "parts_of_PBEsol's_shift_eV": {"initial_state": -0.15, "final_state": 0.02}}, {"atom": "In15", "place": "1.5 Å into the amorphous In₃GaZn₂O₈ from interface 1", "bonds_angstrom": {"O218": 2.093, "O237": 2.114, "O182": 2.126, "O82": 2.159, "O195": 2.182}, "iao_charge": 1.16, "In 3d shift, eV": {"HSE06": 0.02, "r²SCAN": 0.02, "PBEsol": 0.02}, "parts_of_PBEsol's_shift_eV": {"initial_state": 0.06, "final_state": -0.04}}, {"atom": "In32", "place": "1.8 Å into the amorphous In₃GaZn₂O₈ from interface 2", "bonds_angstrom": {"O70": 2.162, "O231": 2.188, "O93": 2.206, "O230": 2.222, "O75": 2.243, "O192": 2.289}, "iao_charge": 1.17, "In 3d shift, eV": {"HSE06": 0.29, "r²SCAN": 0.3, "PBEsol": 0.24}, "parts_of_PBEsol's_shift_eV": {"initial_state": 0.28, "final_state": -0.04}}, {"atom": "In40", "place": "4.7 Å into the amorphous In₃GaZn₂O₈ from interface 2", "bonds_angstrom": {"O68": 2.073, "O77": 2.15, "O134": 2.206, "O123": 2.211, "O228": 2.279, "O206": 2.378}, "iao_charge": 1.21, "In 3d shift, eV": {"HSE06": 0.1, "r²SCAN": 0.09, "PBEsol": 0.08}, "parts_of_PBEsol's_shift_eV": {"initial_state": 0.1, "final_state": -0.02}}, {"atom": "In24", "place": "4.7 Å into the amorphous In₃GaZn₂O₈ from interface 2", "bonds_angstrom": {"O253": 2.062, "O77": 2.091, "O93": 2.142, "O222": 2.152, "O206": 2.248}, "iao_charge": 1.25, "In 3d shift, eV": {"HSE06": 0.34, "r²SCAN": 0.31, "PBEsol": 0.29}, "parts_of_PBEsol's_shift_eV": {"initial_state": 0.3, "final_state": -0.01}}, {"atom": "In22", "place": "6.2 Å into the amorphous In₃GaZn₂O₈ from interface 2", "bonds_angstrom": {"O101": 2.036, "O235": 2.038, "O69": 2.073, "O123": 2.124}, "iao_charge": 1.22, "In 3d shift, eV": {"HSE06": -0.1, "r²SCAN": -0.13, "PBEsol": -0.08}, "parts_of_PBEsol's_shift_eV": {"initial_state": -0.09, "final_state": 0.01}}], "agreement_of_the_functionals_on_those_shifts": {"margin": 0.1, "all methods": {"on_each_atom's_sign": {"agree": 5, "disagree": 0, "too_close_to_tell": 4}, "on_each_pair's_order": {"agree": 29, "disagree": 0, "too_close_to_tell": 7}}, "r²SCAN against HSE06": {"on_each_atom's_sign": {"agree": 5, "disagree": 0, "too_close_to_tell": 4}, "on_each_pair's_order": {"agree": 30, "disagree": 0, "too_close_to_tell": 6}, "mean_difference": 0.00333, "mean_absolute_difference_as_percent_of_the_mean_size": 8.7, "mean_absolute_difference_in_changes_between_atoms_as_percent_of_their_mean_size": 8.5}, "PBEsol against HSE06": {"on_each_atom's_sign": {"agree": 5, "disagree": 0, "too_close_to_tell": 4}, "on_each_pair's_order": {"agree": 29, "disagree": 0, "too_close_to_tell": 7}, "mean_difference": 0.00667, "mean_absolute_difference_as_percent_of_the_mean_size": 15.4, "mean_absolute_difference_in_changes_between_atoms_as_percent_of_their_mean_size": 14.6}}, "PBEsol's initial-state shifts of all the In atoms, with no hole": [{"layer": "amorphous In₃GaZn₂O₈", "bonded_to": "four O", "atoms": 1, "mean_eV": -0.09}, {"layer": "amorphous In₃GaZn₂O₈", "bonded_to": "five O", "atoms": 16, "mean_eV": 0.12, "range_eV": [-0.17, 0.41]}, {"layer": "amorphous In₃GaZn₂O₈", "bonded_to": "six O", "atoms": 12, "mean_eV": -0.09, "range_eV": [-0.39, 0.28]}, {"layer": "amorphous In₃GaZn₂O₈", "bonded_to": "seven O", "atoms": 1, "mean_eV": -0.35}], "median minutes for one hole on 32 CPUs, with each functional starting from the last one's orbitals": {"PBEsol": 8.5, "r²SCAN": 8.5, "HSE06": 81.8}, "run_times": ["single points of the ground state in VASP, in PBEsol, then r²SCAN, then HSE06 (260 atoms): 9,295 s on 32 vCPUs (AMD EPYC).", "single points with a core hole in VASP, in PBEsol, then r²SCAN, then HSE06, 9 runs (260 atoms): 5,217 to 9,805 s each on 32 vCPUs (AMD EPYC, Intel Xeon)."]}